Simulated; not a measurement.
{"formula": "BaTaH7", "space_group": "P2_1", "property": "Bader charges", "method": {"name": "r²SCAN, with Bader's analysis of the density", "program": "our DFT code", "known_error": "In our tests on over 100 crystals, our DFT code's and VASP's mean charges of an element differed by 0.01 e in the median, and by about 0.3 e at most, in perchlorates, where our DFT code's match a calculation with all the electrons."}, "notes": ["Sites are numbered by element in the order of the structure's list, and are given only where an element's atoms differ by 0.05 e or more.", "A Bader charge is not an oxidation state: in a salt it's usually smaller, and in an alloy it also counts how the atoms share the space.", "Our own script averages the atoms' charges, and gives any maximum of the density on a bond between two like atoms of a non-metal or metalloid to those atoms.", "The values leave out spin–orbit coupling.", "The remaining notes are on the crystal's structure and ground state.", "The gap in r²SCAN is typically 20 to 30% too narrow, by our tests."], "values": {"mean_charges_e": {"Ba": 1.53, "Ta": 2.03, "H": -0.51}, "charges_of_unlike_sites_e": {"H1": -0.54, "H2": -0.53, "H3": -0.54, "H4": -0.48, "H5": -0.49, "H6": -0.53, "H7": -0.47}, "mean_basin_volumes_Å3": {"Ba": 26.6, "Ta": 11.3, "H": 8.4}}, "structure": {"cell": {"a": 5.737, "b": 5.157, "c": 7.026, "beta": 111.79}, "sites": [["Ba", "2a", 0.1418, 0, 0.2967], ["Ta", "2a", 0.4089, -0.0136, 0.8743], ["H", "2a", 0.0869, 0.0024, 0.8783], ["H", "2a", 0.1949, 0.8054, 0.6532], ["H", "2a", 0.2508, 0.2135, 0.6581], ["H", "2a", 0.2863, 0.3797, 0.9505], ["H", "2a", 0.3587, 0.7545, 0.0709], ["H", "2a", 0.4341, 0.466, 0.3134], ["H", "2a", 0.4955, 0.6398, 0.8537]], "relaxed_in": "r²SCAN", "starting_structure": "a guess, made by putting other elements into another crystal's structure, and relaxing or resizing it with learned potentials"}, "ground_state": {"method": "r²SCAN", "program": "our DFT code", "energy_above_hull_meV_per_atom": 0, "magnetic_order": "none"}, "run_times": {"this_property": ["Our DFT code, r²SCAN single point with Bader charges (18 atoms, 200 k-points): 16 s on 16 vCPUs (Intel Xeon)."]}}